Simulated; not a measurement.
{"formula": "CaPd5In2", "space_group": "Immm", "property": "orbital make-up of the electronic states", "method": {"name": "r²SCAN, with Löwdin's projections of the states", "program": "our DFT code", "known_error": "In our tests on 61 crystals, our DFT code and VASP agreed within 0.05 eV on a centre and 1 point on a share nine times in ten, but another choice of orbitals often changes a share by 10 to 60% of itself, and typically moves a centre by 0.1 eV, or by 0.3 for an early metal's d and 0.7 for a metal's p."}, "notes": ["Our DFT code projects the states on free atoms' orbitals, made orthogonal by Löwdin's method, and our own script averages over energy, so counts and shares are approximate.", "A shell's centre is the mean energy of the middle 80% of its filled states, over all its element's atoms, and its marks are the means around their 10% and 90% points. Its count includes its share of the bonds, so a formally empty shell has one too.", "Energies are from the Fermi level, and states are counted down to −12 eV, or −17 for In 5s and In 5p. A shell may have gaps between its marks, so its centre is a mean and needn't be a level. Weight in a distant band can pull a mark far out, and the centre too.", "Densities of states are of both spins, and are converged to about 5%, except beside narrow peaks and in dips. Those at the Fermi level are averaged over about 0.1 eV, so beside a steep edge they take in its tail.", "The rest of the states lies in shells that aren't named, such as most elements' outer s, or in no orbital, as between the atoms. Most metals' empty p shells aren't projected on, so their neighbours' counts and shares take in part of that weight.", "The empty d shell of Ca is projected on for the shares, and not for the counts.", "The d shell of Ca is wide enough to take in part of the neighbours' states, so its weight at the Fermi level can be too high.", "These states are calculated without spin–orbit coupling, which would split In 5p."], "caution": "The crystal's structure or ground state is in some doubt; see the notes after the results.", "values": {"filled_shells": {"Pd 4d": {"electrons_per_atom": 9.5, "centre_eV": -2.77, "lower_mark_eV": -4.2, "upper_mark_eV": -1.4}, "In 5s": {"electrons_per_atom": 1.3, "centre_eV": -5.49, "lower_mark_eV": -7.5, "upper_mark_eV": -1.1}, "In 5p": {"electrons_per_atom": 1.8, "centre_eV": -3.12, "lower_mark_eV": -5.7, "upper_mark_eV": -0.5}}, "states_at_the_fermi_level_per_eV_per_atom": 0.34, "mean_states_per_eV_per_atom_in_ranges_from_the_fermi_level": {"−1.5 to 0 eV": 0.7, "−0.3 to 0 eV": 0.27, "0 to 0.3 eV": 0.4, "0 to 1.5 eV": 0.35}, "shares_at_the_fermi_level_percent": {"In 5p": 34, "Pd 4d": 32, "Ca 3d": 7, "In 5s": 5, "the rest": 23}, "states_at_the_fermi_level_per_eV_per_atom_of_its_element": {"Ca 3d": 0.19, "Pd 4d": 0.17, "In 5s": 0.062, "In 5p": 0.45}}, "structure": {"cell": {"a": 4.165, "b": 5.774, "c": 12.618}, "sites": [["Ca", "2a", 0, 0, 0], ["Pd", "2d", 0.5, 0, 0.5], ["Pd", "8l", 0, 0.2376, 0.3875], ["In", "4j", 0.5, 0, 0.2853]], "relaxed_in": "r²SCAN", "starting_structure": "a guess, made by putting other elements into a known structure and scaling its cell"}, "ground_state": {"method": "r²SCAN", "program": "our DFT code", "energy_above_hull_meV_per_atom": 87, "magnetic_order": "none"}, "notes_on_the_results": {"notes": ["Within 1.5 eV of the Fermi level the density of states, per eV and atom and averaged over about 0.1 eV, is highest (1.88) at −1.35 eV. Within 1.5 eV of the Fermi level it is lowest (0.24) at −0.75 eV.", "The remaining notes are on the crystal's structure and ground state.", "The crystal's relaxation moved far from the starting structure."]}, "run_times": {"this_property": ["Our DFT code, r²SCAN single point with density of states, 2 runs (8 atoms, 9×9×9 k-mesh, 17×17×17 k-mesh for the density of states): 37 to 39 s each on 16 vCPUs (AMD EPYC).", "Of these, the runs added for the analysis of the shells (methods run: r²SCAN) used 9.9 vCPU-minutes.", "Of these, the runs added for the analysis of the Fermi level (methods run: r²SCAN) used 10 vCPU-minutes.", "A calculation may also rest on runs that weren't added for it."]}}